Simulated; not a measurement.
{"film": "amorphous In–Nb oxide (In:Nb = 5:1)", "defect": "an oxygen vacancy", "series": "Oxygen vacancies in amorphous In–Nb oxide (In:Nb = 5:1), from site to site", "method": "Plane-wave PAW DFT in our DFT code, at the one k-point (¼, ¼, ¼) and at the film's own fixed lattice. r²SCAN found the structures, with the middle of a smooth cutoff at 330 eV in the searches and then at 540 eV. HSE06, DD-PBE0 and HISS are single points at those structures, at 510 eV. DD-PBE0 has 1/ε∞ = 0.242 of exact exchange, by the film's calculated ε∞, and HISS is a double range-separated hybrid. An even number of electrons was relaxed without spin, and then tested for a lower magnetic state in r²SCAN, but in the hybrids' single points only at saddles with a narrow gap, and where Nb has about a fifth or more of r²SCAN's highest filled level. \"HSE06, relaxed\" is no single point, but has each structure converged again in HSE06. At each charge DFT relaxed starting structures about the site, and for a full shell that stayed there a learned potential proposed more. The lowest form at the site was taken, which needn't be the lowest in the cell. Where hops were searched, it then settled, step by step, into any lower minimum that it reaches with its electrons kept, either over less than 0.2 eV or, if that minimum is no hop away, by a way no higher than its lowest hop. Values are for the settled form unless they say otherwise. No search was made for single electrons on one or two Nb ions, which r²SCAN may not hold. A vacancy lies at that O site of the perfect film which is left over when all O are matched to those by the least movement, so it can move while trapped electrons stay on some of the same metals. An ionised one often settles at another site, and its main level then includes that move. Annealing, which wasn't done, would let an ionised one find lower sites and the glass close up further about it, and so raise its levels. Where no other start held two electrons, some moved metals or an O by 1 to 3 Å to make room for them, and how fast such a form arises is unknown. A hop moves an O or H by over 1.5 Å to another site, or changes what an H is bonded to. It keeps any trapped electrons at every minimum and saddle on its way, and in r²SCAN has a barrier back of at least 0.15 eV. Its barrier is r²SCAN's highest saddle over the start, with no zero-point energy or correction for images. Where it has several, those within 0.1 eV of that one were tested too, and some lower ones, as where its prefactor is large. Its rate adds the waiting time over any of them that lengthens the wait by a quarter or more in some method. An untested one may still be the slowest. A rate is along that one way, and counts no time in any minimum but the start. A hop's end may fall further. A single hop may be undone, so these aren't the activation energies of diffusion. Climbing-image nudged elastic bands (NEBs) ran towards the likeliest neighbouring minima. A saddle was sought at each hump, and any that converged was relaxed down both sides, until saddles, or NEBs with no hump, joined the two ends, or a few rounds had run. The lowest hops found are given, with each sort of end in turn. Rates are from harmonic transition-state theory with quantum modes and no thermal expansion, times Skodje and Truhlar's tunnelling factor for a parabolic barrier. A prefactor is one saddle's rate divided by exp(−barrier/kT), so it includes the zero-point energy, which the barrier leaves out. Every method's rate has r²SCAN's prefactor, in which any other mode within 15 cm⁻¹ of zero counts as 15. The modes are the whole cell's, at the lower cutoff. Structures and charges are r²SCAN's. A metal counts as bonded to O and to H within 2.65 and 2.45 Å for In and 2.65 and 2.35 Å for Nb. A bond to O is broken or made if it passes that by 0.15 Å on both sides. Coordinates are in Å from the O, the vacant site, the H or the middle of two H.", "film's_making": "The film is modelled by 6 cubic and periodic cells of 160 atoms, with no surface and no hydrogen of their own. They're fully oxidised (In at +3, Nb at +5), so no cation dopes them, and they have no carriers. A learned potential cooled each from a melt, at 30 K/ps from 1,900 to 700 K, at no pressure. Its cations began mixed at random, and cells so small can't show whether they would separate. r²SCAN relaxed the cells to zero pressure, though a cube keeps a shear stress, mostly of 1 to 2 GPa, and aged them: it put a vacancy (neutral, and +2) or a proton at each O, or a hydride beside each metal atom, relaxed, undid that and relaxed again, and kept forms that were over 0.04 eV lower with no O–O or metal–metal bond. A wider search can still find lower ones. A sputtered or ALD film isn't made so, and its structure may differ.", "known_errors": "A random sample of defects was repeated, across some tens of amorphous oxides of In or Sn with various other cations. At the same structures, 55 r²SCAN barriers differed in VASP by 0.04 eV (root mean square; 5% of their mean). Against the RPA at the same structures, 227 barriers differed by 14% of their mean in r²SCAN, 8% in HSE06, 7% in DD-PBE0 and 18% in HISS (root mean squares). On average r²SCAN's were 7% lower, and HISS's 7% higher. The following tests are of the same methods in amorphous In–Ga–Zn oxides, and not in this film. At 34 sites r²SCAN's search was repeated with twice the effort and another seed. Of their 50 lowest barriers, 37 stayed within 0.05 eV. The rest moved by a median of 24%, and three several-fold, mostly as the defect began in another form. At the full cutoff and with opposite finite differences, 12 hops' r²SCAN prefactors moved by 0.08 of a decade (root mean square; 20%), but the harmonic approximation itself wasn't tested. Converged again in cells eight times as large, in r²SCAN at the lower cutoff, 61 barriers moved by 0.10 eV (root mean square; 12% of their mean), and most where the defect rearranges the film widely. Nine more had saddles whose filled level lay over r²SCAN's conduction edge or within 0.3 eV of it, and at least four of those ionised. Even with their electrons kept at the defect, the nine fell by 25% on average (17% in HSE06 at those structures), and two by over 75%. ", "lab_check": "Nothing that this method gives for defects in this film has been checked against measurements. Against six measured amorphous oxides with Sn or Mg, HSE06's gaps were on average 31% too narrow, and HISS's and DD-PBE0's 12 and 15% off (root mean squares). What follows is of the same method in oxides of In, Ga and Zn alone. We found no measured barrier or rate that is known to be this defect's, so these values are unchecked. Models of films' anneals and transistors' drift that were built on like calculations have missed their tests against measurements.", "cell": {"atoms": "In50 Nb10 O100", "side_Å": 12.79, "film's_density_g/cm³": 6.45}, "site": "cell 5, site 85 (In3Nb), an O that was chosen at random, apart from its cell's others, but its defect then led to a lower form of the cell, in which it needn't be a typical one", "charges": [{"charge": "+2", "start": {"vacant_O_site_in_the_perfect_film": {"its_metals_(and_how_many_O_each_has)": "In at 2.10 Å (5 O), Nb at 2.12 Å (5 O), In at 2.24 Å (6 O), In at 2.26 Å (6 O)", "Bader_charge_e": -1.3, "electron's_potential_energy_over_the_mean_at_O_eV": -0.29}}, "search": "13 relaxations at neighbouring places, 20 NEBs and 18 saddles", "hops": [{"hop": "the vacancy moves", "saddles_on_the_way": 2, "film's_change": {"furthest_move": "O by 2.93 Å", "move_over_0.5_Å": "16 O, 2 Nb and 7 In", "bonds_broken": "9 In–O and 2 Nb–O", "bonds_made": "11 In–O and 3 Nb–O"}, "saddle": {"its_unstable_mode_moves_most": "O", "moving_O's_metals": "Nb at 1.84 Å (5 O), In at 2.07 Å (5 O), In at 2.56 Å (6 O)", "atoms_within_3.5_Å_of_the_moving_O_xyz": "O 0.00 0.00 0.00; Nb -0.72 -0.73 -1.53; In 0.48 1.20 1.62; O 1.22 -1.00 -1.83; O -1.08 -0.05 2.28; In 2.03 -1.57 0.06; O -1.60 0.93 -1.95; O 2.48 0.52 0.91; O -1.56 -2.15 -0.61; In -1.08 -2.14 1.70; O 1.21 -2.02 1.94; O -1.28 2.80 -0.32", "imaginary_wavenumber_cm⁻¹": 57}, "end": {"metals_about_the_emptied_site": "InNb"}, "end_over_the_start_eV": {"r²SCAN": -0.48, "HSE06": -0.44, "DD-PBE0": -0.44, "HISS": -0.48, "HSE06, relaxed": -0.5}, "barrier_eV": {"r²SCAN": 0.58, "HSE06": 0.64, "DD-PBE0": 0.65, "HISS": 0.7, "HSE06, relaxed": 0.61}, "barrier's_range_across_methods": {"eV": 0.13, "percent_of_their_mean": 20}, "zero-point_change_eV": -0.02, "rates": {"100 °C": {"prefactor_THz": 9.9, "log10_of_the_rate_per_second": {"r²SCAN": 5.2, "HSE06": 4.3, "DD-PBE0": 4.3, "HISS": 3.5, "HSE06, relaxed": 4.7}, "range_in_decades": 1.7}, "250 °C": {"prefactor_THz": 9.3, "log10_of_the_rate_per_second": {"r²SCAN": 7.4, "HSE06": 6.8, "DD-PBE0": 6.7, "HISS": 6.2, "HSE06, relaxed": 7.1}, "range_in_decades": 1.2}, "400 °C": {"prefactor_THz": 9.0, "log10_of_the_rate_per_second": {"r²SCAN": 8.6, "HSE06": 8.2, "DD-PBE0": 8.1, "HISS": 7.7, "HSE06, relaxed": 8.4}, "range_in_decades": 1.0}}}, {"hop": "the vacancy moves", "saddles_on_the_way": 2, "film's_change": {"furthest_move": "O by 2.35 Å", "move_over_0.5_Å": "8 O, 1 Nb and 2 In", "bonds_broken": "6 In–O and 2 Nb–O", "bonds_made": "6 In–O and 2 Nb–O"}, "saddle": {"its_unstable_mode_moves_most": "O", "moving_O's_metals": "Nb at 1.82 Å (4 O), Nb at 2.55 Å (6 O), In at 2.64 Å (6 O)", "atoms_within_3.5_Å_of_the_moving_O_xyz": "O 0.00 0.00 0.00; Nb 0.79 1.39 0.87; Nb -1.42 0.54 -2.05; O -2.45 0.79 -0.55; In -0.47 -2.33 1.15; O 0.57 -2.73 -0.63; O -0.14 2.92 0.40; O 2.66 1.31 0.47; O 0.95 1.16 2.71; O -2.32 -2.05 0.14; O -0.32 -0.59 -3.10; O -0.59 2.23 -2.34; O 2.33 -0.85 -2.44", "imaginary_wavenumber_cm⁻¹": 116}, "end": {"metals_about_the_emptied_site": "InNb2"}, "end_over_the_start_eV": {"r²SCAN": 0.8, "HSE06": 0.78, "DD-PBE0": 0.78, "HISS": 0.72, "HSE06, relaxed": 0.73}, "barrier_eV": {"r²SCAN": 1.1, "HSE06": 1.17, "DD-PBE0": 1.17, "HISS": 1.18, "HSE06, relaxed": 1.13}, "barrier's_range_across_methods": {"eV": 0.07, "percent_of_their_mean": 6}, "zero-point_change_eV": -0.02, "rates": {"100 °C": {"prefactor_THz": 23.0, "log10_of_the_rate_per_second": {"r²SCAN": -1.6, "HSE06": -2.5, "DD-PBE0": -2.4, "HISS": -2.5, "HSE06, relaxed": -2.0}, "range_in_decades": 1.0}, "250 °C": {"prefactor_THz": 24.0, "log10_of_the_rate_per_second": {"r²SCAN": 2.7, "HSE06": 2.1, "DD-PBE0": 2.1, "HISS": 2.0, "HSE06, relaxed": 2.4}, "range_in_decades": 0.7}, "400 °C": {"prefactor_THz": 24.0, "log10_of_the_rate_per_second": {"r²SCAN": 5.1, "HSE06": 4.6, "DD-PBE0": 4.6, "HISS": 4.6, "HSE06, relaxed": 4.9}, "range_in_decades": 0.5}}}, {"hop": "the vacancy moves", "saddles_on_the_way": 1, "film's_change": {"furthest_move": "O by 2.22 Å", "move_over_0.5_Å": "11 O, 4 In and 1 Nb", "bonds_broken": "9 In–O and 2 Nb–O", "bonds_made": "12 In–O and 2 Nb–O"}, "saddle": {"its_unstable_mode_moves_most": "O", "moving_O's_metals": "In at 2.05 Å (5 O), In at 2.06 Å (5 O), In at 2.34 Å (6 O)", "atoms_within_3.5_Å_of_the_moving_O_xyz": "O 0.00 0.00 0.00; In -1.87 -0.82 0.02; In 1.35 -0.28 -1.53; In -0.19 2.33 -0.07; O 1.95 1.65 -0.64; O -1.73 -0.61 2.13; O 0.60 2.16 1.84; O -2.22 2.00 -0.44; O 0.24 -2.83 1.20; Nb 1.72 -1.87 1.76; In -0.61 0.90 2.95; O 0.72 -2.21 -2.11; O -0.03 0.32 -3.20; O -2.47 -0.87 -2.15; O 1.07 -0.63 3.17; In 2.60 1.72 1.44", "imaginary_wavenumber_cm⁻¹": 71}, "end": {"metals_about_the_emptied_site": "In2Nb"}, "end_over_the_start_eV": {"r²SCAN": -0.62, "HSE06": -0.62, "DD-PBE0": -0.62, "HISS": -0.71}, "barrier_eV": {"r²SCAN": 1.13, "HSE06": 1.15, "DD-PBE0": 1.16, "HISS": 1.24, "HSE06, relaxed": 1.12}, "barrier's_range_across_methods": {"eV": 0.12, "percent_of_their_mean": 10}, "zero-point_change_eV": -0.01, "rates": {"100 °C": {"prefactor_THz": 66.0, "log10_of_the_rate_per_second": {"r²SCAN": -1.4, "HSE06": -1.8, "DD-PBE0": -1.8, "HISS": -2.9, "HSE06, relaxed": -1.3}, "range_in_decades": 1.6}, "250 °C": {"prefactor_THz": 69.0, "log10_of_the_rate_per_second": {"r²SCAN": 3.0, "HSE06": 2.7, "DD-PBE0": 2.7, "HISS": 1.9, "HSE06, relaxed": 3.0}, "range_in_decades": 1.1}, "400 °C": {"prefactor_THz": 71.0, "log10_of_the_rate_per_second": {"r²SCAN": 5.4, "HSE06": 5.2, "DD-PBE0": 5.2, "HISS": 4.6, "HSE06, relaxed": 5.5}, "range_in_decades": 0.9}}, "notes": ["At the end, relaxing in HSE06 led to another structure, with a move of 0.5 Å, so that has no value."]}]}, {"charge": "0", "start": {"vacant_O_site_in_the_perfect_film": {"its_metals_(and_how_many_O_each_has)": "In at 2.10 Å (5 O), Nb at 2.12 Å (5 O), In at 2.24 Å (6 O), In at 2.26 Å (6 O)", "Bader_charge_e": -1.3, "electron's_potential_energy_over_the_mean_at_O_eV": -0.29}, "trapped_electrons": {"of_the_highest_filled_level": "In with 4 O has 30% (and gains 0.85 e), In with 5 O has 8% (and gains 0.21 e)", "closest_of_those_metals": "In–In at 3.16 Å, against 3.69 in the perfect film"}}, "search": "14 relaxations at neighbouring places, 17 NEBs and 22 saddles", "ionising": "It can give electrons to the conduction band. In r²SCAN the lowest such way found has its top 0.43 eV over the start. That is only an upper bound, and has no rate, since the band lies well over its true edge at this k-point.", "hops": "None with a converged saddle and its electrons trapped all the way was found within about 3.5 eV, which doesn't show that there is none.", "notes": ["The search went on past any minimum in which its electrons stayed on the same two metals, or in the same lone pair of a Sn, Sb or Ge, and counted that as its own site."]}], "note_on_the_runs": "A run of rough relaxations has up to four, with the time of all and the steps of the longest.", "run_times": ["rough r²SCAN relaxations of a search, in our DFT code, 21 runs (159 atoms): 182 to 1,732 s each on 4 vCPUs (AMD EPYC, Intel Xeon).", "rough r²SCAN bands, with their saddles and descents, in our DFT code, 92 runs (159 atoms): 189 to 5,053 s each on 4 vCPUs (AMD EPYC, AMD EPYC 9755, Intel Xeon).", "r²SCAN saddle search and single point, in our DFT code, 4 runs (159 atoms): 414 to 761 s each on 8 vCPUs (AMD EPYC 9755, Intel Xeon).", "single points in HSE06, DD-PBE0, HISS, with the search for lower states, in our DFT code, 6 runs (159 atoms): 40 to 68 s each on one H100.", "HSE06 saddle search and single point, in our DFT code, 3 runs (159 atoms): 33 to 35 s each on one H100.", "r²SCAN relaxation and single point, in our DFT code, 3 runs (159 atoms): 359 to 763 s each on 8 vCPUs (AMD EPYC 9755, Intel Xeon).", "HSE06 relaxation and single point, in our DFT code, 3 runs (159 atoms): 23 to 35 s each on one H100.", "the whole cell's rough r²SCAN force constants, by finite differences, in our DFT code, 5 runs (159 atoms): 147 to 188 s each on one H100.", "single points in r²SCAN, HSE06, DD-PBE0, HISS, with the search for lower states, in our DFT code, 2 runs (159 atoms): 44 to 46 s each on one H100."]}